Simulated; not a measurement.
{"formula": "Sc5Au2In4", "space_group": "Pbam", "property": "Bader charges", "method": {"name": "r²SCAN, with Bader's analysis of the density", "program": "our DFT code", "known_error": "In our tests on over 100 crystals, our DFT code's and VASP's mean charges of an element differed by 0.01 e in the median, and by about 0.3 e at most, in perchlorates, where our DFT code's match a calculation with all the electrons."}, "notes": ["Sites are numbered by element in the order of the structure's list, and are given only where an element's atoms differ by 0.05 e or more.", "A Bader charge is not an oxidation state: in a salt it's usually smaller, and in an alloy it also counts how the atoms share the space.", "Our own script averages the atoms' charges, and gives any maximum of the density on a bond between two like atoms of a non-metal or metalloid to those atoms.", "Electrons between the atoms, as in an electride, count as an atom's unless the density has a maximum there.", "The values leave out spin–orbit coupling."], "caution": "The crystal's structure or ground state is in some doubt; see the notes after the results.", "values": {"mean_charges_e": {"Sc": 1.47, "Au": -1.81, "In": -0.93}, "charges_of_unlike_sites_e": {"Sc1": 1.3, "Sc2": 1.44, "Sc3": 1.58, "In1": -0.73, "In2": -1.13}, "mean_basin_volumes_Å3": {"Sc": 12.5, "Au": 27.9, "In": 29.1}}, "structure": {"cell": {"a": 7.795, "b": 17.616, "c": 3.418}, "sites": [["Sc", "2a", 0, 0, 0], ["Sc", "4g", 0.1268, 0.4224, 0], ["Sc", "4g", 0.2427, 0.2175, 0], ["Au", "4h", 0.0344, 0.3048, 0.5], ["In", "4h", 0.0767, 0.8532, 0.5], ["In", "4h", 0.2075, 0.5659, 0.5]], "relaxed_in": "r²SCAN", "starting_structure": "a guess, made by putting other elements into another crystal's structure, and relaxing or resizing it with learned potentials"}, "ground_state": {"method": "r²SCAN", "program": "our DFT code", "energy_above_hull_meV_per_atom": 0, "magnetic_order": "antiferromagnetic", "kind_of_order_is_decided_in_this_method": false}, "notes_on_the_results": {"notes": ["The remaining notes are on the crystal's structure and ground state.", "The magnetic order is undecided, since the lowest states are too close to rank with confidence. DFT often gives a metal weak moments that the real one lacks, so this one's may not be real."]}, "run_times": {"this_property": ["Our DFT code, r²SCAN single point with Bader charges (22 atoms, 200 k-points, spin-polarised): 2.2 min on 16 vCPUs (AMD EPYC)."]}}